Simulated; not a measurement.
{"formula": "Ba11P10", "space_group": "I4/mmm", "property": "band gap", "method": {"name": "HSE06, without phonons or spin–orbit coupling, but for the values that name the coupling", "program": "dft", "known_error": "In our tests on 27 semiconductors to which it gave under 1 eV, HSE06 missed the measured gap by 0.2 eV on average."}, "notes": ["The change that spin–orbit coupling makes to the gap is from HSE06 made self-consistent with it.", "In our tests on 16 gaps under 4 eV, HSE06 with the coupling was 0.2 eV narrower than measured on average, and it can be 1 eV narrower in an ionic crystal.", "Coordinates of k are in the reciprocal axes of the conventional cell."], "caution": "The crystal's structure or ground state is in some doubt; see the notes after the results.", "values": {"band_gap_eV": 0.07, "gap_type": "direct", "valence_top_at": "zone-boundary point k = (0.5, 0.5, 0)", "conduction_bottom_at": "zone-boundary point k = (0.5, 0.5, 0)", "least_direct_gap_eV": 0.07, "band_gap_with_spin_orbit_eV": 0.0}, "structure": {"cell": {"a": 12.021, "c": 17.903}, "sites": [["Ba", "4e", 0, 0, 0.3391], ["Ba", "8h", 0.1629, 0.1629, 0], ["Ba", "16n", 0, 0.255, 0.1879], ["Ba", "16n", 0, 0.3223, 0.3972], ["P", "4d", 0, 0.5, 0.25], ["P", "4e", 0, 0, 0.1191], ["P", "8h", 0.4038, 0.4038, 0], ["P", "8i", 0.3573, 0, 0], ["P", "16m", 0.2162, 0.2162, 0.3047]], "relaxed_in": "r²SCAN+rVV10", "starting_structure": "a guess, made by putting other elements into another crystal's structure, and relaxing or resizing it with learned potentials"}, "ground_state": {"method": "r²SCAN+rVV10", "program": "dft", "energy_above_hull_meV_per_atom": 62, "band_gap_eV": 0.0, "magnetic_order": "none"}, "notes_on_the_results": {"notes": ["That run has a finer k-mesh, on which the gap without the coupling is 0.00 eV.", "With the coupling, the bands touch or nearly do, so any gap is under 0.05 eV.", "The remaining notes are on the crystal's structure and ground state.", "Another structure of this formula, one built by analogy with a form of Ba₁₁Sb₁₀, in space group Immm, lies 45 meV per atom below the crystal.", "The ground state's Fermi level lies about 0.2 eV below a gap of about 0.5 eV, with 4 holes between them for every 42 atoms."]}, "run_times": {"this_property": ["HSE06 single point with band energies, 4 runs (42 atoms): from 54 s (4 k-points, bands at 4 k-points) to 80 s (4 k-points, bands at 7 k-points) on 32 vCPUs (Intel Xeon), summing to 4.5 min.", "r²SCAN+SOC single point with band energies (42 atoms, 3×3×3 k-mesh, with a search for the band edges over many further k-points): 2.0 min on 16 vCPUs (Intel Xeon).", "HSE06+SOC single point with band energies (42 atoms, 2×2×2 k-mesh, bands at 2 k-points): 6.2 min on 32 vCPUs (Intel Xeon).", "r²SCAN single point (42 atoms, 2×2×2 k-mesh): 32 s on 4 vCPUs (Intel Xeon).", "r²SCAN single point, 2 runs (42 atoms): 8 s (3×3×3 k-mesh) and 39 s (75 k-points) on 16 vCPUs (Intel Xeon).", "r²SCAN single point with band energies (42 atoms, 75 k-points, bands at 43 k-points): 63 s on 16 vCPUs (Intel Xeon).", "Together these used 6.8 vCPU-hours."]}}